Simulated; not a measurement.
{"formula": "TeSO4", "space_group": "Ima2", "property": "band gap", "method": {"name": "HSE06, without phonons or spin–orbit coupling, but for the values that name the coupling", "program": "dft"}, "notes": ["HSE06's band edges were sought on its k-mesh, at points where the ground state's bands lie at or near their edges, and where its own levels pointed to a narrower gap. So a place that symmetry doesn't fix is usually taken from those bands, and is only rough.", "The change that spin–orbit coupling makes to the gap is from HSE06 made self-consistent with it.", "Coordinates of k are in the reciprocal axes of the conventional cell."], "values": {"band_gap_eV": 4.35, "gap_type": "indirect", "valence_top_at": "zone-boundary point k = (0, 0.5, 0.5)", "conduction_bottom_at": "near k = (0.5, 0.4, 0.32)", "least_direct_gap_eV": 4.63, "least_direct_gap_at": "near k = (0.41, 0.62, 0.38)", "band_gap_with_spin_orbit_eV": 4.14, "least_direct_gap_with_spin_orbit_eV": 4.38}, "structure": {"cell": {"a": 6.582, "b": 12.259, "c": 4.478}, "sites": [["Te", "4b", 0.25, 0.1373, 0], ["S", "4b", 0.25, 0.6253, 0.2722], ["O", "4b", 0.25, 0.2012, 0.6138], ["O", "4b", 0.25, 0.5056, 0.1798], ["O", "8c", 0.072, 0.636, 0.5011]], "relaxed_in": "r²SCAN", "starting_structure": "a guess, made by putting other elements into another crystal's structure, and relaxing or resizing it with learned potentials"}, "ground_state": {"method": "r²SCAN", "program": "dft", "energy_above_hull_meV_per_atom": 92, "band_gap_eV": 3.52, "band_gap_with_spin_orbit_eV": 3.32, "magnetic_order": "none"}, "notes_on_the_results": {"on_the_method": {"known_error": "In our tests on crystals other than halides to which it gave 4 to 6 eV, HSE06 missed 14 measured band gaps by 0.4 eV on average, nearly always too narrow, and 28 edges of absorption by as much, either way."}}, "run_times": {"this_property": ["HSE06 single point with band energies, 2 runs (12 atoms): 15 s (32 k-points, bands at 5 k-points) and 22 s (36 k-points, bands at 6 k-points) on 16 vCPUs (AMD EPYC).", "HSE06+SOC single point with band energies (12 atoms, 32 k-points, bands at 5 k-points): 2.3 min on 16 vCPUs (AMD EPYC).", "Together these used 47 vCPU-minutes."]}}